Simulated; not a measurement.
{"reaction": "MoH2Cp2 + BCl3 → MoHCp2Cl + BHCl2", "what": "Exchange of ligands in the gas: H on Mo changes places with Cl on the B of BCl3.", "abbreviations": {"Cp": "cyclopentadienyl, C5H5"}, "about": "One reaction of two uncharged molecules in the gas. The first is a precursor for atomic layer or chemical vapour deposition, a fragment of one or the product of its earlier exchanges, and the other a co-reactant, etchant, by-product or radical that it may meet. Such reactions run where doses overlap, and are only analogues of those on a surface. The reaction was listed by rule, so the same pair may react faster in another way, and its molecules may never have been made. Each is taken as a monomer, though some, such as BH3 and many of Al's, dimerise. Formulas show which atoms are joined, and no multiple bonds.", "method": {"program": "PySCF 2.15.1, in Gaussian basis sets with density fitting. Elements beyond Kr have scalar-relativistic core potentials, and lighter ones no relativity.", "search": "The learned potential OrbMol-v2 searched each molecule's shapes, conformers and spins. It sought the path from random guesses with the bonds half made, and by drawing the free molecules together, and followed each saddle down on both sides. Isomers of one complex are taken to interconvert freely.", "structures": "The lowest few forms of each molecule and the lowest path's saddles were relaxed in ωB97X-D3(BJ), in def2-TZVP with def2-SVP on C and H. So were that path's intermediates, and the reactants' complex and the deepest one where the potential binds them by over 34 kJ/mol, in one whole spin. That functional also gave the harmonic vibrations (by finite differences), the dipoles, the Mayer bond orders and the Hirshfeld charges, whose free atoms are spherical, spin-restricted Hartree–Fock ones.", "energies": "Single points on those structures in def2-TZVPD, with no counterpoise correction. ωB97M-V is the main method, and each molecule has the spin that is lowest in it. Open shells are unrestricted, and so is a singlet saddle, pair's complex or molecule with a partly filled d shell, where ωB97X-D3(BJ) finds that lower. Those states were tested for stability only in that functional, from which the others start. The d⁰ molecules of Cr, Ru and Os were tested too, unless a doubt says otherwise, but are taken as open shells only where all four functionals prefer that by 8 kJ/mol or more, since exact exchange favours it. Other singlet molecules are restricted and untested. r²SCAN has no exact exchange, and usually puts barriers too low. Spin–orbit coupling is left out, but for the levels of free O, OH and halogen atoms, which are from separate first-order PBE0 runs in our DFT code.", "thermal_terms": "Ideal gases at 1 bar, of rigid rotors with unscaled harmonic vibrations, each in one conformer. The entropy of modes under about 100 cm⁻¹ is damped by Grimme's formula. All the methods share these terms.", "rates": "Transition-state theory from the free reactants over each saddle, with Eckart's tunnelling. That is in series with their meeting, as hard spheres 5 Å across, and with the products' parting, by detailed balance with such a meeting (or for a single product, with its falling apart at kT/h). They're forward rates, in the limit of high pressure, with any complex in a steady state. An error of 10 kJ/mol changes one eightfold at 300 °C. The shared entropies' error can be tenfold too, and isn't in the spread."}, "known_errors": ["Against measurements on small molecules, ωB97M-V missed three of our five marks. Its reaction enthalpies are off by 7 kJ/mol on average (8%) in 27 cases with no transition metal, which passed, and by 20 (24%) in 14 with one, which missed. Its 16 rates of abstraction are off threefold on average, which passed. Its 12 other rates are off twentyfold, and their changes between like cases by 106%, which missed. The worst are its only two of transition metals: Ti(NMe2)4 with NH3 is ten million times too slow, for no known reason, and Fe(CO)4 with H2, which changes spin, 20,000 times too fast. Its 20 activation energies are off by 7 kJ/mol (42%), which missed. In that order CCSD(T), which lacks that Ti case, is off by 6%, 16%, elevenfold, eightfold and 21%. Four more cases have no calculated rate. Nearly all the rates are of silanes and germanes, and none is of Mo, W, Ru, Rh or Ir, nor of an exchange between centres, a silylation, an addition to an oxo or a transfer of O.", "In 47 random cases with a rate, most of them small, a separate search from other random starts gave one over ten times higher in 1 (2%), by 300,000 times, and over ten times lower in 2.", "DFT refines only the potential's lowest saddle for a stage, unless that fails. "], "molecules": {"MoH2Cp2": {"spin": "singlet", "reacting_bonds": ["Mo–H 1.67 Å, order 0.84"], "charges_e": ["Mo +0.35"], "dipole_D": 1.38, "symmetry_number": 2}, "BCl3": {"spin": "singlet", "reacting_bonds": ["B–Cl 1.74 Å, order 1.33"], "charges_e": ["B +0.16"], "dipole_D": 0.0, "symmetry_number": 6}, "MoHCp2Cl": {"spin": "singlet", "reacting_bonds": ["Mo–Cl 2.46 Å, order 0.81"], "charges_e": ["Mo +0.43"], "dipole_D": 5.06, "symmetry_number": 1}, "BHCl2": {"spin": "singlet", "reacting_bonds": ["B–H 1.19 Å, order 0.98"], "charges_e": ["B +0.16"], "dipole_D": 0.52, "symmetry_number": 2}}, "reaction_enthalpy_at_298_K_kJ_mol": {"ωB97M-V": 13.1, "PW6B95-D3(BJ)": 7.7, "PBE0-D3(BJ)": 15.8, "r²SCAN-D4": 14.1, "range": "8.1 kJ/mol, 64% of their mean size", "signs": "agree"}, "of_which_zero_point_kJ_mol": 4.4, "reaction_entropy_at_298_K_J_mol_K": 12.5, "ωB97M-V_reaction_free_energy_at_1_bar_kJ_mol": {"100 °C": 8.6, "200 °C": 7.8, "300 °C": 7.0, "400 °C": 6.3}, "paths": [{"whole_spin": "singlet", "tries": 208, "path": "The lowest found. A lower one may exist.", "stages": [{"saddle_between": "the reactants' complex and the products' complex, by descents on the potential, whose saddle is like this one", "imaginary_mode_cm-1": "278i", "enthalpy_over_the_free_reactants_at_298_K_kJ_mol": {"ωB97M-V": 35.4, "PW6B95-D3(BJ)": 28.2, "PBE0-D3(BJ)": 31.6, "r²SCAN-D4": 36.8, "range": "8.6 kJ/mol, 26% of their mean size", "signs": "agree"}, "of_which_zero_point_kJ_mol": 8.4, "entropy_at_298_K_J_mol_K": -174.9, "parting": ["Mo–H 2.31 Å, order 0.15", "B–Cl 1.90 Å, order 0.91"], "forming": ["Mo–Cl 3.05 Å, order 0.28", "B–H 1.21 Å, order 0.79"], "charge_on_the_first_reactants_atoms_e": 0.54, "structure_Å": "Mo 0.00 0.00 0.00; C -0.89 -2.06 0.57; H -1.62 -2.12 1.38; C 0.52 -2.08 0.75; H 1.04 -2.27 1.69; C 1.11 -1.84 -0.54; H 2.17 -1.86 -0.77; C 0.05 -1.65 -1.49; H 0.16 -1.50 -2.57; C -1.19 -1.81 -0.79; H -2.19 -1.75 -1.22; C 1.96 0.90 -0.50; H 2.85 0.31 -0.74; C 1.61 1.39 0.80; H 2.14 1.22 1.74; C 0.44 2.18 0.64; H -0.13 2.62 1.46; C 0.06 2.19 -0.73; H -0.79 2.72 -1.15; C 0.99 1.37 -1.45; H 1.00 1.22 -2.52; H -1.35 0.43 -0.83; H -0.22 0.03 2.30; Cl -1.81 -1.10 3.87; B -1.23 0.34 2.89; Cl -2.51 0.76 1.55; Cl -0.89 1.82 3.92"}], "lowest_complexes_found": [{"what": "the products' complex", "enthalpy_over_the_free_reactants_at_298_K_kJ_mol": {"ωB97M-V": -49.1, "PW6B95-D3(BJ)": -52.1, "PBE0-D3(BJ)": -46.7, "r²SCAN-D4": -39.9, "range": "12.2 kJ/mol, 26% of their mean size", "signs": "agree"}, "entropy_at_298_K_J_mol_K": -162.7, "parting": ["Mo–H 4.71 Å, order 0.00", "B–Cl 1.99 Å, order 0.73"], "forming": ["Mo–Cl 2.49 Å, order 0.62", "B–H 1.19 Å, order 0.96"], "charge_on_the_first_reactants_atoms_e": 0.38}, {"what": "the reactants' complex", "enthalpy_over_the_free_reactants_at_298_K_kJ_mol": {"ωB97M-V": -44.4, "PW6B95-D3(BJ)": -46.1, "PBE0-D3(BJ)": -45.8, "r²SCAN-D4": -39.2, "range": "6.9 kJ/mol, 16% of their mean size", "signs": "agree"}, "entropy_at_298_K_J_mol_K": -154.6, "parting": ["Mo–H 1.79 Å, order 0.45", "B–Cl 1.83 Å, order 1.12"], "forming": ["Mo–Cl 3.71 Å, order 0.03", "B–H 1.32 Å, order 0.50"], "other_bonds_between_the_two": ["Mo–B 3.03 Å, order 0.15"], "charge_on_the_first_reactants_atoms_e": 0.41}]}], "rates": {"°C": [100, 200, 300, 400], "log10_rate_constant_cm3_per_molecule_and_s": {"ωB97M-V": [-20.6, -19.5, -18.8, -18.2], "PW6B95-D3(BJ)": [-19.6, -18.7, -18.1, -17.7], "PBE0-D3(BJ)": [-20.1, -19.1, -18.4, -17.9], "r²SCAN-D4": [-20.8, -19.7, -18.9, -18.3], "range": [1.2, 1.0, 0.8, 0.6]}, "ωB97M-V_log10_chance_per_collision": [-11.0, -10.0, -9.3, -8.8], "ωB97M-V_limited_at_300_°C_by": "a saddle", "ωB97M-V_tunnelling_factor_at_the_highest_saddle": [1.1, 1.0, 1.0, 1.0]}, "run_times": ["search over shapes, conformers and spins, with the learned potential OrbMol-v2, 4 runs (4 to 23 atoms): 9 to 338 s each on 4 vCPUs (AMD EPYC, Intel Xeon).", "ωB97X-D3(BJ) relaxations and vibrations, and single points in four functionals, in PySCF, 2 runs (23 atoms): 2,501 to 3,878 s each on 8 vCPUs (AMD EPYC).", "ωB97X-D3(BJ) relaxations and vibrations, and single points in four functionals, in PySCF, 2 runs (4 atoms): 44 to 66 s each on 4 vCPUs (AMD EPYC).", "search for a reaction's path, with the learned potential OrbMol-v2, 2 runs (27 atoms): 923 to 1,499 s each on 16 vCPUs (AMD EPYC, Intel Xeon).", "ωB97X-D3(BJ) saddle search and vibrations, and single points in four functionals, in PySCF (27 atoms): 3,998 s on 16 vCPUs (AMD EPYC).", "ωB97X-D3(BJ) relaxation of a complex, its vibrations, and single points in four functionals, in PySCF, 2 runs (27 atoms): 3,734 to 5,202 s each on 16 vCPUs (AMD EPYC, Intel Xeon)."]}